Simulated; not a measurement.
{"property": "local vibrational modes of a defect", "host": "α-Al₂O₃", "formula": "Al2O3", "defect": "C on a site of Al paired with N on a site of O", "symbol": "C_Al–N_O", "charge": "0", "space_group_of_the_host": "R-3c", "series": ["Local modes of C on a site of Al paired with another defect, in α-Al₂O₃", "Local modes of C_Al–N_O in α-Al₂O₃, by charge", "Local modes of C_Al–N_O(0) across hosts"], "method": "Every value is calculated by DFT, and not measured, in the plane-wave PAW program VASP 6.6.1, and is in the meta-GGA r²SCAN unless it's under another method's name. The cell has 80 sites, on the lattice of r²SCAN in our DFT code, with one mean-value k-point, a cutoff of 500 eV and the PAW files Al, C_GW_new, N_GW_new and O_GW_new. Each run began with a rough one in PBEsol. The form and spin that it starts from were the lowest at this charge in HSE06, in a search of many sites, shapes and spins in our DFT code, on an earlier build, in which this charge is stable for some Fermi levels. That leaves out states whose carrier spreads into the host's bands. Such a search misses a lower form in about 4% of cases. r²SCAN relaxed that start, and moved each light atom (N#2 and C#1) by ±0.02 Å along three axes. The other force constants began as the perfect supercell's in r²SCAN, with guessed springs for new bonds. Those that a local mode needs were then calculated, by further moves along it, until at least 95% of it lay along calculated moves. That analysis is by our own code. To compare methods, the screened hybrid HSE06 and the GGAs PBEsol and RPBE were each set to relax the defect in that cell, and to move it there along the highest of those modes, up to three (only the highest of a degenerate set), allowing for a small change in their shape. All keep that one lattice. Each method's own would change its values. There is no dispersion term, spin–orbit coupling, temperature or zero-point expansion of the lattice.", "lab_check": "For modes of heavier atoms, r²SCAN passed a check against 45 measured lines in semiconductors, with none in an oxide. It found no mode for one. Its harmonic values of the rest were 2.0% off on average and 9% at worst, and its changes between defects in one host were 8% off, with the right sign in 269 of the 270 that were over 3%. HSE06 was about 2% off, and PBEsol and RPBE 3 to 4% too low. Over both H and heavier atoms, 45 isotope shifts were 4.6% off. Most of the measured lines were read in abstracts, reviews and tables, and no mode in a gap of the host's bands was among them.", "known_error": "In 95 defects in oxides, nitrides and other crystals with wide gaps, a cell of about twice this size changed local modes by 0.5% on average and 2.6% at most, but for one that relaxed otherwise. A 2×2×2 k-mesh changed those of about 120 defects by 0.2% on average and 3% at most. Harder PAW files at 950 eV changed 115 defects' modes by 0.5% on average and 7% at most. Moving every atom changed three defects' by at most 0.2%. A mode near a band's edge can count as local in one cell and not in another, and one can be missed if it's weakly localised, above all in a gap, or if it lies mostly on a displaced neighbour. Under 1,000 cm⁻¹ HSE06's values, which come from its forces, are now and then rough. ", "definitions": "A local mode here lies outside the perfect crystal's phonon bands (over 1% above their top, or in a gap and 2.5% clear of them), and has at least 30% of its kinetic energy on the light atoms and their neighbours. The defect's other atoms may have modes of their own, which are given apart, and only where they were calculated and lie over 2% above the bands. The point group is that of the atoms within about 3 Å of the defect, to 0.05 Å. Modes that it makes degenerate are given as one, at their mean, since the cell's shape and its k-points can split them, and can lower the point group too. Wavenumbers are harmonic unless they're called anharmonic, and are for each element's commonest isotope. Whether a mode shows in infrared absorption or Raman scattering isn't calculated. A light atom's force constants and own wavenumbers are with every other atom held, along its three principal axes, and aren't lines of a spectrum. Its quartiles are those of the wavenumbers among which its kinetic energy along that axis is shared once all atoms move. Inside the host's bands these are rough, since they rest mostly on the perfect crystal's force constants, and are no sharp lines. A small v is a vacancy.", "structure_in_r²SCAN": {"shape": "One C lies 0.87 Å from a 6-fold site of Al, with 1 N at 1.29 Å and 2 O at 1.36 to 1.37 Å. One N lies on a 4-fold site of O, with 1 C at 1.29 Å, 3 Al at 1.94 to 2.13 Å and 2 O at 2.33 Å. Those two atoms are 1.29 Å apart.", "point_group": "C1", "atoms_Å": {"C#1": "0.000 0.000 0.000", "N#2": "0.681 -1.097 0.030", "O#3": "-1.362 0.027 0.027", "O#4": "0.586 1.233 0.013", "Al#5": "-0.090 -2.692 0.829", "Al#6": "2.354 -1.301 1.318", "Al#7": "2.272 -1.212 -1.381"}, "largest_force_left_eV/Å": 0.009}, "electrons_in_r²SCAN": {"net_spin_μB": 0, "least_gap_within_one_spin_at_the_k_point_eV": 4.78, "energies_of_other_net_spins_above_it_unrelaxed_eV": {"2 μB": 4.46}}, "top_of_the_host's_phonon_bands_in_r²SCAN": "877 cm⁻¹, from the force constants of a perfect cell of 190 sites. Those lack the long-range field of the longest longitudinal optical waves, which may lie higher, or in a gap. Without that field a gap among the optical bands can also close, and a mode in it then isn't listed.", "local_modes": [{"r²SCAN_wavenumber_cm⁻¹": 1506, "degeneracy": 1, "lies": "72% above the host's phonon bands", "motion": "It's shared by C#1 and N#2.", "shares_of_its_kinetic_energy": {"C#1": 0.63, "N#2": 0.34}, "moves_for_a_longest_of_1": {"C#1": "-0.53 0.85 -0.02", "N#2": "0.34 -0.59 0.03", "O#3": "0.03 -0.07 0.00", "O#4": "0.04 -0.05 0.01"}, "changes_of_bonds_with_those_moves": {"C#1–N#2": 1.68, "N#2–Al#5": -0.35, "N#2–Al#6": -0.31, "N#2–Al#7": -0.23, "C#1–O#3": -0.58, "C#1–O#4": -0.57}, "direction_of_C#1's_move": "89° from the c axis", "isotopes_in_r²SCAN": [{"change": "¹⁵N in place of ¹⁴N at N#2", "wavenumber_cm⁻¹": 1489, "shift_cm⁻¹": -17.0}, {"change": "¹³C in place of ¹²C at C#1", "wavenumber_cm⁻¹": 1469, "shift_cm⁻¹": -36.8}], "by_method_cm⁻¹": {"r²SCAN": 1506, "HSE06": 1530, "PBEsol": 1498, "RPBE": 1492}, "methods'_range_as_%_of_their_mean": 2.5}, {"r²SCAN_wavenumber_cm⁻¹": 1137, "degeneracy": 1, "lies": "30% above the host's phonon bands", "shares_of_its_kinetic_energy": {"C#1": 0.73, "O#3": 0.08, "O#4": 0.07, "N#2": 0.04}, "moves_for_a_longest_of_1": {"C#1": "0.86 0.51 -0.01", "N#2": "-0.18 -0.14 0.02", "O#3": "-0.27 -0.05 -0.01", "O#4": "-0.19 -0.18 0.00"}, "changes_of_bonds_with_those_moves": {"N#2–Al#5": -0.2, "N#2–Al#6": 0.11, "N#2–Al#7": 0.13, "C#1–O#3": 1.12, "C#1–O#4": -1.08}, "direction_of_C#1's_move": "90° from the c axis", "isotopes_in_r²SCAN": [{"change": "¹⁵N in place of ¹⁴N at N#2", "wavenumber_cm⁻¹": 1135, "shift_cm⁻¹": -1.6}, {"change": "¹³C in place of ¹²C at C#1", "wavenumber_cm⁻¹": 1104, "shift_cm⁻¹": -32.4}], "by_method_cm⁻¹": {"r²SCAN": 1137, "HSE06": 1197, "PBEsol": 1137, "RPBE": 1121}, "methods'_range_as_%_of_their_mean": 6.6}, {"r²SCAN_wavenumber_cm⁻¹": 988, "degeneracy": 1, "lies": "13% above the host's phonon bands", "shares_of_its_kinetic_energy": {"N#2": 0.3, "O#4": 0.27, "O#3": 0.26, "C#1": 0.11}, "moves_for_a_longest_of_1": {"C#1": "0.28 -0.58 -0.06", "N#2": "0.47 -0.88 0.12", "O#3": "-0.83 0.25 0.06", "O#4": "0.23 0.86 0.02", "Al#5": "0.04 0.14 -0.05", "Al#6": "-0.07 0.03 -0.05", "Al#7": "-0.06 0.01 0.05"}, "changes_of_bonds_with_those_moves": {"C#1–N#2": 0.36, "N#2–Al#5": -0.73, "N#2–Al#6": -0.61, "N#2–Al#7": -0.4, "C#1–O#3": 1.12, "C#1–O#4": 1.28}, "direction_of_N#2's_move": "83° from the c axis", "isotopes_in_r²SCAN": [{"change": "¹⁵N in place of ¹⁴N at N#2", "wavenumber_cm⁻¹": 977, "shift_cm⁻¹": -10.2}, {"change": "¹³C in place of ¹²C at C#1", "wavenumber_cm⁻¹": 983, "shift_cm⁻¹": -4.4}], "by_method_cm⁻¹": {"r²SCAN": 988, "HSE06": 1022, "PBEsol": 980, "RPBE": 974}, "methods'_range_as_%_of_their_mean": 4.8}], "light_atoms_in_r²SCAN": [{"atom": "N#2", "neighbours_Å": {"C#1": 1.291, "Al#5": 1.943, "Al#6": 2.12, "Al#7": 2.13}, "principal_axes": [{"axis": "-0.46 0.88 -0.07", "force_constant_eV/Å²": 59.4, "own_wavenumber_cm⁻¹": 1074, "quartiles_cm⁻¹": [530, 990, 1510]}, {"axis": "0.87 0.44 -0.22", "force_constant_eV/Å²": 25.3, "own_wavenumber_cm⁻¹": 701, "quartiles_cm⁻¹": [500, 760, 810]}, {"axis": "0.16 0.16 0.97", "force_constant_eV/Å²": 13.0, "own_wavenumber_cm⁻¹": 502, "quartiles_cm⁻¹": [380, 430, 530]}]}, {"atom": "C#1", "neighbours_Å": {"N#2": 1.291, "O#3": 1.362, "O#4": 1.365}, "principal_axes": [{"axis": "-0.54 0.84 -0.02", "force_constant_eV/Å²": 70.3, "own_wavenumber_cm⁻¹": 1262, "quartiles_cm⁻¹": [800, 1510, 1510]}, {"axis": "0.84 0.54 -0.01", "force_constant_eV/Å²": 44.7, "own_wavenumber_cm⁻¹": 1006, "quartiles_cm⁻¹": [800, 1140, 1140]}, {"axis": "-0.01 0.02 1.00", "force_constant_eV/Å²": 23.6, "own_wavenumber_cm⁻¹": 732, "quartiles_cm⁻¹": [600, 830, 840]}]}], "bonds_by_method_Å": {"C#1–N#2": {"r²SCAN": 1.291, "HSE06": 1.292, "PBEsol": 1.297, "RPBE": 1.298}}, "host_crystal": {"primitive_cell_Å": ["-4.7596 0.0000 0.0000", "2.3798 -4.1219 0.0000", "-2.3798 1.3740 4.3321"], "supercell_matrices": {"80 sites": [[-2, -2, 0], [-2, 0, 0], [0, 0, -2]]}}, "run_times": ["r²SCAN relaxation, force constants and local modes, in VASP, in the small cell (80 atoms): 3,755 s on 16 vCPUs (AMD EPYC).", "HSE06 relaxation and displacements, in VASP, in the small cell (80 atoms): 2,696 s on 16 vCPUs (AMD EPYC).", "PBEsol relaxation and displacements, in VASP, in the small cell (80 atoms): 366 s on 16 vCPUs (AMD EPYC).", "RPBE relaxation and displacements, in VASP, in the small cell (80 atoms): 479 s on 16 vCPUs (AMD EPYC).", "r²SCAN single point at another spin, in VASP, in the small cell (80 atoms): 152 s on 16 vCPUs (AMD EPYC)."]}